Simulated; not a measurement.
{"formula": "Ba3Al4", "space_group": "Immm", "property": "a calculation that gave no result", "of": {"calculation": "magnetocrystalline anisotropy", "settings": {"functional": "r2SCAN", "self-consistent": false}}, "method": {"name": "magnetocrystalline anisotropy, for the crystal as relaxed in r²SCAN", "program": "dft"}, "caution": "The crystal's structure or ground state is in some doubt; see the notes after the results.", "structure": {"cell": {"a": 4.612, "b": 5.226, "c": 20.702}, "sites": [["Ba", "2a", 0, 0, 0], ["Ba", "4j", 0.5, 0, 0.1828], ["Al", "4i", 0, 0, 0.4352], ["Al", "4j", 0.5, 0, 0.3719]], "relaxed_in": "r²SCAN", "starting_structure": "a guess, made by putting other elements into a known structure and scaling its cell"}, "ground_state": {"method": "r²SCAN", "program": "dft", "energy_above_hull_meV_per_atom": 78, "magnetic_order": "ferromagnetic", "kind_of_order_is_decided_in_this_method": false}, "notes_on_the_results": {"notes": ["The anisotropy is not settled, since the spins' response to spin–orbit coupling could not be solved.", "The remaining notes are on the crystal's structure and ground state.", "The magnetic order is undecided, since no order with opposed spins was tried. DFT often gives a metal weak moments that the real one lacks, so this one's may not be real."]}, "run_times": {"this_calculation": ["r²SCAN single point with force-theorem magnetic anisotropy, stopped by an error (7 atoms, 196 k-points, spin-polarised): 41 s on 16 vCPUs (AMD EPYC)."]}}